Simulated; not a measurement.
{"series": "Thermal ALD from RhCl3 and SiH4", "what_changes": "the film or its face", "about": "These values are gathered from the members' own records, and the series may have further members that aren't given here. A pair of members is compared in the methods that have both. The methods disagree on it if two put it in opposite orders, each by more than any stated margin, and it's otherwise too close to tell if one is within that margin. Signs are counted likewise. A percentage is null where the mean size is within the margin. Agreement between methods doesn't show that they're right.", "quantities": [{"quantity": "the lowest temperature at which the film grows, limited or not, in K", "methods_and_checks": ["Our own mean-field simulations of thermal ALD on one face of the film, every 25 °C from 50 to 650 °C, with rate constants from plane-wave DFT: rev-vdW-DF2's structures and vibrations, and each functional's single points. The model has only the film's own surface and buries free carbon only where a quantity says so, so it can miss the decomposition that ends a real window. It assumes that by-products never return, so that an uphill cycle can run, that a dose of Si or B limits itself, and that just one layer of a compound film can react in a cycle, and mixes freely. It also assumes that H and a co-reactant's own species don't crowd the precursor's, though in DFT's layers they do. Many windows rest on that, so a note gives rev-vdW-DF2's value with shared crowding where it differs. Each cycle has its own list of steps, whose choice can change a carbon-bearing precursor's growth hundreds of times, and decide whether there is any. A full layer can jam, since a step's products need their whole size in it, which can give a false lack of growth. Growth can be very sensitive to those sizes: making one residue 7% smaller cut one cycle's a hundredfold, and giving fragments that differ only in H their own sizes, in place of one, moved some onsets by over 200 K, in several functionals alike. Growth counts as the film's where it's near its composition, the precursor doesn't go on depositing with its residues, and no one foreign solid stays favoured, with over one atom a nm² of its foreign elements on the face, through all the doses (in unlimited growth, the precursor's) of the last cycle, or of most of the last ones where they swing. One usually is after some dose, so a real film may be impure. Growth doesn't count as self-limited where a longer dose of the precursor, or of a co-reactant with Al or Zn, was found to raise the deposit steeply, to several layers. All four functionals put every checked deposition from a halide, a carbonyl or RuO4 too far uphill, by about half of its enthalpy's mean size, so a lack of growth, or etching, may be false even where they agree. This model missed our pass mark against published processes (70% of each outcome right, and temperatures within 50 K, better than guessing their median and 75% in order). So did an earlier version, whose cases guided its changes. It ran at its own doses, on flat faces, and is fitted to no case, but wasn't built blind to any. Growth counted, self-limited or not, at any temperature that the paper tried, unless one foreign solid stayed favoured. The figures are rev-vdW-DF2's. Its new cases are too few for a pass. Of 6 processes that grew the metal, it grew it in 3, but all of those are just old cases with one more dose. In 6 that grew an oxide or a nitride, it grew no metal, but nothing else either. For 7 precursors, its temperatures of decomposition were a mean 219 K from the published ones (42% of the absolute temperature; +162 K with its sign), or 120 K (23%; +40 K) if their carbon can become graphite, against 85 K for guessing their median. Many of the published ones are only upper bounds, and one is disputed. On the old cases, which are no test of the changes, it grew the metal in 19 of the 24 that did (RPBE in 4, and rev-vdW-DF2 in 2 if every adsorbate crowds every other), and wrongly in 3 of the 11 that didn't. It was off by 78 K (16%; +58 K) in 18 lowest reported temperatures of growth, against 47 K for guessing, and by 267 K (50%; +255 K) in 8 of decomposition, or 126 K (24%; +37 K) with graphite, against 86 K. Temperatures outside 50 to 650 °C count as those ends, and without graphite 9 of the 15 precursors didn't decompose below 650 °C. Most of the processes that grew the metal burn the ligands of Ru, Rh or Ir, and none confirms the model's growth from a chloride, or of a silicide or an aluminide. The model also missed our pass mark on published processes for Co, Cu, Ni, Pt, W and four nitrides, with no silicide or aluminide among them. They were listed beforehand, but the model was then changed after runs on closely related cycles, and a few weren't calculated. In rev-vdW-DF2 it grew the metal in 13 of 15 that did (7 if every adsorbate crowds every other, and 4 in RPBE), though two of those were only a Cu precursor's own decomposition. The count stayed at 13 until more of nitrogen's steps were added, which made it 14, but that came after these results had been seen, so the gain is no test. It grew the metal in just 2 of 12 more that had been set aside as poorer tests. It grew a conducting nitride in 2 of 10 that did, and only from 450 °C. Of 28 that gave an oxide, another nitride or nothing, it wrongly grew the conductor in 11 (4 with that crowding), and nothing in 14. With O₂ or O₃ as the only co-reactant, all 12 processes of Co, Cu, Ni and W really gave oxides, but it gave the metal in 7. It was off by a mean 122 K (23% of the absolute temperature; +89 K with its sign) in 11 lowest reported temperatures of growth, most of all on the nitrides, against 79 K for guessing their median. In 11 temperatures of decomposition, many only bounds and none on Cu or Ni, it was off by 264 K (51%; +264 K), or 135 K (26%; +84 K) with graphite, against 66 K. Those figures count as 650 °C the 2 that didn't grow below that, and the 7 that didn't decompose (1 with graphite)."], "members": [{"member": "MnP-type RhSi(011)", "note": "Perhaps lower in RPBE. With shared crowding, 623 K. Any metal from the precursor by itself grows at this compound face's rates, though it would soon cover the face, so such growth may be false. In rev-vdW-DF2, if it is as volatile as RhI3, RhCl3's dose is over 10,000 times its vapour pressure at 50 to 575 °C, so it would probably just condense there. The model doesn't let it, so any growth there may be false. In rev-vdW-DF2 at 150 °C more of the metal goes into Rh3Si4 than into RhSi. It counts as the film because the whole deposit is within 9 at.% of its composition. Growth counts as self-limited at 75 °C in RPBE, though it's unlimited at a lower temperature. Only thresholds tell the two apart, so it may still rise in step with the dose. At 50 °C in RPBE the cycles don't settle, but swing, and their mean is given. Such swings need the model's uniform layer, and may not be real. In rev-vdW-DF2 at 150 to 225 °C a dose converts or removes nearly all of the main solid in the one layer within reach, so with a deeper reach it might go on. Near or below the simulated amounts of Cl*, DFT's layers rebuild the face or react, so their saturation is unsure, and a real face may go on reacting.", "rev-vdW-DF2": 398.0, "r²SCAN+rVV10": 423.0, "optB88-vdW": 373.0, "RPBE": 323.0}, {"member": "Rh(111)", "note": "With shared crowding, none. The cycles already deposit from 348 K in rev-vdW-DF2 (solid RhSi), 398 K in r²SCAN+rVV10 (solid RhSi), 323 K in optB88-vdW (solid RhSi) and 323 K in RPBE (solid RhSi), and only the favouring of that solid keeps this from counting. How much of it would form wasn't calculated. At 325 °C rev-vdW-DF2 favours solid Si after SiH4, by 2.39 eV an atom. The model keeps such atoms on top, for another dose to remove, so a real film may be less pure, or that solid. In rev-vdW-DF2, if it is as volatile as RhI3, RhCl3's dose is over 10,000 times its vapour pressure at 50 to 575 °C, so it would probably just condense there. The model doesn't let it, so any growth there may be false. At 50 °C in optB88-vdW the cycles don't settle, but swing, and their mean is given. Such swings need the model's uniform layer, and may not be real.", "rev-vdW-DF2": 573.0, "r²SCAN+rVV10": 623.0, "optB88-vdW": 548.0, "RPBE": 473.0}], "agreement": {"all methods but RPBE": {"on_each_member's_sign": {"agree": 2, "disagree": 0}, "on_each_pair's_order": {"agree": 1, "disagree": 0}}, "all methods": {"on_each_member's_sign": {"agree": 2, "disagree": 0}, "on_each_pair's_order": {"agree": 1, "disagree": 0}}, "r²SCAN+rVV10 against rev-vdW-DF2": {"on_each_member's_sign": {"agree": 2, "disagree": 0}, "on_each_pair's_order": {"agree": 1, "disagree": 0}, "mean_difference": 37.5, "mean_absolute_difference_as_percent_of_the_mean_size": 7.7, "mean_absolute_difference_in_changes_between_members_as_percent_of_their_mean_size": 14.3}, "optB88-vdW against rev-vdW-DF2": {"on_each_member's_sign": {"agree": 2, "disagree": 0}, "on_each_pair's_order": {"agree": 1, "disagree": 0}, "mean_absolute_difference_as_percent_of_the_mean_size": 5.1, "mean_absolute_difference_in_changes_between_members_as_percent_of_their_mean_size": 0.0}, "RPBE against rev-vdW-DF2": {"on_each_member's_sign": {"agree": 2, "disagree": 0}, "on_each_pair's_order": {"agree": 1, "disagree": 0}, "mean_difference": -87.5, "mean_absolute_difference_as_percent_of_the_mean_size": 18.0, "mean_absolute_difference_in_changes_between_members_as_percent_of_their_mean_size": 14.3}}}, {"quantity": "the lowest temperature at which the precursor by itself goes on depositing its metal, or a carbide, nitride, oxide or phosphide of it, in K", "methods_and_checks": ["Our own mean-field simulations of thermal ALD on one face of the film, every 25 °C from 50 to 650 °C, with rate constants from plane-wave DFT: rev-vdW-DF2's structures and vibrations, and each functional's single points. The model has only the film's own surface and buries free carbon only where a quantity says so, so it can miss the decomposition that ends a real window. It assumes that by-products never return, so that an uphill cycle can run, that a dose of Si or B limits itself, and that just one layer of a compound film can react in a cycle, and mixes freely. It also assumes that H and a co-reactant's own species don't crowd the precursor's, though in DFT's layers they do. Many windows rest on that, so a note gives rev-vdW-DF2's value with shared crowding where it differs. Each cycle has its own list of steps, whose choice can change a carbon-bearing precursor's growth hundreds of times, and decide whether there is any. A full layer can jam, since a step's products need their whole size in it, which can give a false lack of growth. Growth can be very sensitive to those sizes: making one residue 7% smaller cut one cycle's a hundredfold, and giving fragments that differ only in H their own sizes, in place of one, moved some onsets by over 200 K, in several functionals alike. Growth counts as the film's where it's near its composition, the precursor doesn't go on depositing with its residues, and no one foreign solid stays favoured, with over one atom a nm² of its foreign elements on the face, through all the doses (in unlimited growth, the precursor's) of the last cycle, or of most of the last ones where they swing. One usually is after some dose, so a real film may be impure. Growth doesn't count as self-limited where a longer dose of the precursor, or of a co-reactant with Al or Zn, was found to raise the deposit steeply, to several layers. All four functionals put every checked deposition from a halide, a carbonyl or RuO4 too far uphill, by about half of its enthalpy's mean size, so a lack of growth, or etching, may be false even where they agree. This model missed our pass mark against published processes (70% of each outcome right, and temperatures within 50 K, better than guessing their median and 75% in order). So did an earlier version, whose cases guided its changes. It ran at its own doses, on flat faces, and is fitted to no case, but wasn't built blind to any. Growth counted, self-limited or not, at any temperature that the paper tried, unless one foreign solid stayed favoured. The figures are rev-vdW-DF2's. Its new cases are too few for a pass. Of 6 processes that grew the metal, it grew it in 3, but all of those are just old cases with one more dose. In 6 that grew an oxide or a nitride, it grew no metal, but nothing else either. For 7 precursors, its temperatures of decomposition were a mean 219 K from the published ones (42% of the absolute temperature; +162 K with its sign), or 120 K (23%; +40 K) if their carbon can become graphite, against 85 K for guessing their median. Many of the published ones are only upper bounds, and one is disputed. On the old cases, which are no test of the changes, it grew the metal in 19 of the 24 that did (RPBE in 4, and rev-vdW-DF2 in 2 if every adsorbate crowds every other), and wrongly in 3 of the 11 that didn't. It was off by 78 K (16%; +58 K) in 18 lowest reported temperatures of growth, against 47 K for guessing, and by 267 K (50%; +255 K) in 8 of decomposition, or 126 K (24%; +37 K) with graphite, against 86 K. Temperatures outside 50 to 650 °C count as those ends, and without graphite 9 of the 15 precursors didn't decompose below 650 °C. Most of the processes that grew the metal burn the ligands of Ru, Rh or Ir, and none confirms the model's growth from a chloride, or of a silicide or an aluminide. The model also missed our pass mark on published processes for Co, Cu, Ni, Pt, W and four nitrides, with no silicide or aluminide among them. They were listed beforehand, but the model was then changed after runs on closely related cycles, and a few weren't calculated. In rev-vdW-DF2 it grew the metal in 13 of 15 that did (7 if every adsorbate crowds every other, and 4 in RPBE), though two of those were only a Cu precursor's own decomposition. The count stayed at 13 until more of nitrogen's steps were added, which made it 14, but that came after these results had been seen, so the gain is no test. It grew the metal in just 2 of 12 more that had been set aside as poorer tests. It grew a conducting nitride in 2 of 10 that did, and only from 450 °C. Of 28 that gave an oxide, another nitride or nothing, it wrongly grew the conductor in 11 (4 with that crowding), and nothing in 14. With O₂ or O₃ as the only co-reactant, all 12 processes of Co, Cu, Ni and W really gave oxides, but it gave the metal in 7. It was off by a mean 122 K (23% of the absolute temperature; +89 K with its sign) in 11 lowest reported temperatures of growth, most of all on the nitrides, against 79 K for guessing their median. In 11 temperatures of decomposition, many only bounds and none on Cu or Ni, it was off by 264 K (51%; +264 K), or 135 K (26%; +84 K) with graphite, against 66 K. Those figures count as 650 °C the 2 that didn't grow below that, and the 7 that didn't decompose (1 with graphite)."], "members": [{"member": "MnP-type RhSi(011)", "note": "Any metal from the precursor by itself grows at this compound face's rates, though it would soon cover the face, so such growth may be false. In rev-vdW-DF2, if it is as volatile as RhI3, RhCl3's dose is over 10,000 times its vapour pressure at 50 to 575 °C, so it would probably just condense there. The model doesn't let it, so any growth there may be false. Near or below the simulated amounts of Cl*, DFT's layers rebuild the face or react, so their saturation is unsure, and a real face may go on reacting.", "rev-vdW-DF2": 423.0, "r²SCAN+rVV10": 498.0, "optB88-vdW": 423.0, "RPBE": 348.0}, {"member": "Rh(111)", "note": "In rev-vdW-DF2, if it is as volatile as RhI3, RhCl3's dose is over 10,000 times its vapour pressure at 50 to 575 °C, so it would probably just condense there. The model doesn't let it, so any growth there may be false.", "rev-vdW-DF2": 523.0, "r²SCAN+rVV10": 573.0, "optB88-vdW": 523.0, "RPBE": 423.0}], "agreement": {"all methods but RPBE": {"on_each_member's_sign": {"agree": 2, "disagree": 0}, "on_each_pair's_order": {"agree": 1, "disagree": 0}}, "all methods": {"on_each_member's_sign": {"agree": 2, "disagree": 0}, "on_each_pair's_order": {"agree": 1, "disagree": 0}}, "r²SCAN+rVV10 against rev-vdW-DF2": {"on_each_member's_sign": {"agree": 2, "disagree": 0}, "on_each_pair's_order": {"agree": 1, "disagree": 0}, "mean_difference": 62.5, "mean_absolute_difference_as_percent_of_the_mean_size": 13.2}, "optB88-vdW against rev-vdW-DF2": {"on_each_member's_sign": {"agree": 2, "disagree": 0}, "on_each_pair's_order": {"agree": 1, "disagree": 0}, "mean_difference": 0.0, "mean_absolute_difference_as_percent_of_the_mean_size": 0.0, "mean_absolute_difference_in_changes_between_members_as_percent_of_their_mean_size": 0.0}, "RPBE against rev-vdW-DF2": {"on_each_member's_sign": {"agree": 2, "disagree": 0}, "on_each_pair's_order": {"agree": 1, "disagree": 0}, "mean_difference": -87.5, "mean_absolute_difference_as_percent_of_the_mean_size": 18.5}}}, {"quantity": "the width of the film's window of self-limited growth up to 400 °C, in K (25 for each temperature in it)", "methods_and_checks": ["Our own mean-field simulations of thermal ALD on one face of the film, every 25 °C from 50 to 650 °C, with rate constants from plane-wave DFT: rev-vdW-DF2's structures and vibrations, and each functional's single points. The model has only the film's own surface and buries free carbon only where a quantity says so, so it can miss the decomposition that ends a real window. It assumes that by-products never return, so that an uphill cycle can run, that a dose of Si or B limits itself, and that just one layer of a compound film can react in a cycle, and mixes freely. It also assumes that H and a co-reactant's own species don't crowd the precursor's, though in DFT's layers they do. Many windows rest on that, so a note gives rev-vdW-DF2's value with shared crowding where it differs. Each cycle has its own list of steps, whose choice can change a carbon-bearing precursor's growth hundreds of times, and decide whether there is any. A full layer can jam, since a step's products need their whole size in it, which can give a false lack of growth. Growth can be very sensitive to those sizes: making one residue 7% smaller cut one cycle's a hundredfold, and giving fragments that differ only in H their own sizes, in place of one, moved some onsets by over 200 K, in several functionals alike. Growth counts as the film's where it's near its composition, the precursor doesn't go on depositing with its residues, and no one foreign solid stays favoured, with over one atom a nm² of its foreign elements on the face, through all the doses (in unlimited growth, the precursor's) of the last cycle, or of most of the last ones where they swing. One usually is after some dose, so a real film may be impure. Growth doesn't count as self-limited where a longer dose of the precursor, or of a co-reactant with Al or Zn, was found to raise the deposit steeply, to several layers. All four functionals put every checked deposition from a halide, a carbonyl or RuO4 too far uphill, by about half of its enthalpy's mean size, so a lack of growth, or etching, may be false even where they agree. This model missed our pass mark against published processes (70% of each outcome right, and temperatures within 50 K, better than guessing their median and 75% in order). So did an earlier version, whose cases guided its changes. It ran at its own doses, on flat faces, and is fitted to no case, but wasn't built blind to any. Growth counted, self-limited or not, at any temperature that the paper tried, unless one foreign solid stayed favoured. The figures are rev-vdW-DF2's. Its new cases are too few for a pass. Of 6 processes that grew the metal, it grew it in 3, but all of those are just old cases with one more dose. In 6 that grew an oxide or a nitride, it grew no metal, but nothing else either. For 7 precursors, its temperatures of decomposition were a mean 219 K from the published ones (42% of the absolute temperature; +162 K with its sign), or 120 K (23%; +40 K) if their carbon can become graphite, against 85 K for guessing their median. Many of the published ones are only upper bounds, and one is disputed. On the old cases, which are no test of the changes, it grew the metal in 19 of the 24 that did (RPBE in 4, and rev-vdW-DF2 in 2 if every adsorbate crowds every other), and wrongly in 3 of the 11 that didn't. It was off by 78 K (16%; +58 K) in 18 lowest reported temperatures of growth, against 47 K for guessing, and by 267 K (50%; +255 K) in 8 of decomposition, or 126 K (24%; +37 K) with graphite, against 86 K. Temperatures outside 50 to 650 °C count as those ends, and without graphite 9 of the 15 precursors didn't decompose below 650 °C. Most of the processes that grew the metal burn the ligands of Ru, Rh or Ir, and none confirms the model's growth from a chloride, or of a silicide or an aluminide. The model also missed our pass mark on published processes for Co, Cu, Ni, Pt, W and four nitrides, with no silicide or aluminide among them. They were listed beforehand, but the model was then changed after runs on closely related cycles, and a few weren't calculated. In rev-vdW-DF2 it grew the metal in 13 of 15 that did (7 if every adsorbate crowds every other, and 4 in RPBE), though two of those were only a Cu precursor's own decomposition. The count stayed at 13 until more of nitrogen's steps were added, which made it 14, but that came after these results had been seen, so the gain is no test. It grew the metal in just 2 of 12 more that had been set aside as poorer tests. It grew a conducting nitride in 2 of 10 that did, and only from 450 °C. Of 28 that gave an oxide, another nitride or nothing, it wrongly grew the conductor in 11 (4 with that crowding), and nothing in 14. With O₂ or O₃ as the only co-reactant, all 12 processes of Co, Cu, Ni and W really gave oxides, but it gave the metal in 7. It was off by a mean 122 K (23% of the absolute temperature; +89 K with its sign) in 11 lowest reported temperatures of growth, most of all on the nitrides, against 79 K for guessing their median. In 11 temperatures of decomposition, many only bounds and none on Cu or Ni, it was off by 264 K (51%; +264 K), or 135 K (26%; +84 K) with graphite, against 66 K. Those figures count as 650 °C the 2 that didn't grow below that, and the 7 that didn't decompose (1 with graphite)."], "members": [{"member": "MnP-type RhSi(011)", "note": "With shared crowding, 0 K. Any metal from the precursor by itself grows at this compound face's rates, though it would soon cover the face, so such growth may be false. In rev-vdW-DF2, if it is as volatile as RhI3, RhCl3's dose is over 10,000 times its vapour pressure at 50 to 575 °C, so it would probably just condense there. The model doesn't let it, so any growth there may be false. In rev-vdW-DF2 at 150 °C more of the metal goes into Rh3Si4 than into RhSi. It counts as the film because the whole deposit is within 9 at.% of its composition. Growth counts as self-limited at 75 °C in RPBE, though it's unlimited at a lower temperature. Only thresholds tell the two apart, so it may still rise in step with the dose. At 50 °C in RPBE the cycles don't settle, but swing, and their mean is given. Such swings need the model's uniform layer, and may not be real. In rev-vdW-DF2 at 150 to 225 °C a dose converts or removes nearly all of the main solid in the one layer within reach, so with a deeper reach it might go on. Near or below the simulated amounts of Cl*, DFT's layers rebuild the face or react, so their saturation is unsure, and a real face may go on reacting."}, {"member": "Rh(111)", "note": "With shared crowding, 0 K. At 325 °C rev-vdW-DF2 favours solid Si after SiH4, by 2.39 eV an atom. The model keeps such atoms on top, for another dose to remove, so a real film may be less pure, or that solid. In rev-vdW-DF2, if it is as volatile as RhI3, RhCl3's dose is over 10,000 times its vapour pressure at 50 to 575 °C, so it would probably just condense there. The model doesn't let it, so any growth there may be false. At 50 °C in optB88-vdW the cycles don't settle, but swing, and their mean is given. Such swings need the model's uniform layer, and may not be real."}]}]}